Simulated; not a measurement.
{"series": "Wet etching by peracetic acid with HF, as an oxidant, with 3 further water molecules: M–H with three M′H₃ groups", "what_changes": "the elements M and M′", "about": "These values are gathered from the members' own records, and the series may have further members that aren't given here. A pair of members is compared in the methods that have both. The methods disagree on it if two put it in opposite orders, each by more than any stated margin, and it's otherwise too close to tell if one is within that margin. Signs are counted likewise. A percentage is null where the mean size is within the margin. Agreement between methods doesn't show that they're right.", "quantities": [{"quantity": "the free-energy barrier at 25 °C, in kJ/mol, as the largest rise from the separate reactants, their complex or an intermediate", "methods_and_checks": ["Each cluster is a free molecule, whose name gives the bond that breaks after a dash, or as atoms 1 and 2 of its SMILES, and one step's rate isn't a film's etch rate. The functionals' values are def2-TZVPD single points by PySCF 2.15.1, in SMD water unless another continuum is named, on B3LYP-D4's structures, which a learned potential proposed, and with B3LYP-D4's vibrations. Any CCSD(T) is Psi4 1.11's DLPNO, with MP2's correction to the basis limit and ωB97M-V's solvation. The separate reactants are the cluster alone, and the etchant with its waters, each at 1 mol/L but for water, which is pure. Every method's barrier is along the path whose top is the lowest found by ωB97M-V, though it may start from a minimum beside that path, and every method's highest free energy is on that same path, which needn't be the lowest by the other methods. These calculations missed their check against measurements. ωB97M-V's barriers are 13 kJ/mol (17%) off on average for molecules in water, and order 49 of 53 clearly different pairs rightly, but its differences are about as far off as the measured ones are large. Against films' etch rates it's 27 kJ/mol (30%) off for Si, Ge and their compounds, and 44 (54%) too low for metals' oxides. It orders only 24 of 35 clear pairs of films rightly, and wrongly makes nitride faster than silica in dilute HF, and Ge slower than Si in H₂O₂.", "In our oxidations by peroxides, ωB97M-V is on average 14 kJ/mol (about 12% of the barrier) above CCSD(T) at 100 highest saddles whose O–O is over 1.7 Å, by up to 49, but on average level with it at 292 shorter ones. So a barrier with a long O–O is probably too high, and its choice between two mechanisms with unlike O–O lengths is unreliable.", "The products' complex is the lowest oxidised form that was found, which may lie further steps beyond the last saddle.", "The etchant's parts start together, and the cost of bringing them together from a dilute bath is left out."], "members": [{"member": "Si(SiH₃)₃–H", "note": "Oxidation in one step. Its zero leaves out the coming together of C₂H₄O₃ and HF from a dilute bath, whose free energy is +7 kJ/mol by ωB97M-V at 1 mol/L, from three waters round each. Its record lists a doubt.", "ωB97M-V": 140.5, "PBE0-D3(BJ)": 107.1, "r²SCAN-D4": 74.8, "LC-ωPBE-D3(BJ)": 157.0, "ωB97M-V in C-PCM": 147.6}, {"member": "Si(GeH₃)₃–H", "note": "Oxidation in one step. Its zero leaves out the coming together of C₂H₄O₃ and HF from a dilute bath, whose free energy is +7 kJ/mol by ωB97M-V at 1 mol/L, from three waters round each. Its record lists a doubt.", "ωB97M-V": 139.5, "PBE0-D3(BJ)": 116.8, "LC-ωPBE-D3(BJ)": 155.4, "ωB97M-V in C-PCM": 147.0}, {"member": "Ge(SiH₃)₃–H", "note": "Oxidation in one step. Its zero leaves out the coming together of C₂H₄O₃ and HF from a dilute bath, whose free energy is +7 kJ/mol by ωB97M-V at 1 mol/L, from three waters round each. Its record lists a doubt.", "ωB97M-V": 127.3, "PBE0-D3(BJ)": 97.6, "r²SCAN-D4": 63.6, "LC-ωPBE-D3(BJ)": 145.3, "ωB97M-V in C-PCM": 137.4}, {"member": "Ge(GeH₃)₃–H", "note": "Oxidation in one step. Its zero leaves out the coming together of C₂H₄O₃ and HF from a dilute bath, whose free energy is +7 kJ/mol by ωB97M-V at 1 mol/L, from three waters round each. Its record lists a doubt.", "ωB97M-V": 117.0, "PBE0-D3(BJ)": 86.9, "r²SCAN-D4": 58.6, "LC-ωPBE-D3(BJ)": 131.6, "ωB97M-V in C-PCM": 136.6}]}, {"quantity": "the path's highest free energy above the separate reactants at 25 °C, in kJ/mol", "methods_and_checks": ["Each cluster is a free molecule, whose name gives the bond that breaks after a dash, or as atoms 1 and 2 of its SMILES, and one step's rate isn't a film's etch rate. The functionals' values are def2-TZVPD single points by PySCF 2.15.1, in SMD water unless another continuum is named, on B3LYP-D4's structures, which a learned potential proposed, and with B3LYP-D4's vibrations. Any CCSD(T) is Psi4 1.11's DLPNO, with MP2's correction to the basis limit and ωB97M-V's solvation. The separate reactants are the cluster alone, and the etchant with its waters, each at 1 mol/L but for water, which is pure. Every method's barrier is along the path whose top is the lowest found by ωB97M-V, though it may start from a minimum beside that path, and every method's highest free energy is on that same path, which needn't be the lowest by the other methods. These calculations missed their check against measurements. ωB97M-V's barriers are 13 kJ/mol (17%) off on average for molecules in water, and order 49 of 53 clearly different pairs rightly, but its differences are about as far off as the measured ones are large. Against films' etch rates it's 27 kJ/mol (30%) off for Si, Ge and their compounds, and 44 (54%) too low for metals' oxides. It orders only 24 of 35 clear pairs of films rightly, and wrongly makes nitride faster than silica in dilute HF, and Ge slower than Si in H₂O₂.", "In our oxidations by peroxides, ωB97M-V is on average 14 kJ/mol (about 12% of the barrier) above CCSD(T) at 100 highest saddles whose O–O is over 1.7 Å, by up to 49, but on average level with it at 292 shorter ones. So a barrier with a long O–O is probably too high, and its choice between two mechanisms with unlike O–O lengths is unreliable.", "The products' complex is the lowest oxidised form that was found, which may lie further steps beyond the last saddle.", "The etchant's parts start together, and the cost of bringing them together from a dilute bath is left out."], "members": [{"member": "Si(SiH₃)₃–H", "ωB97M-V": 140.5, "PBE0-D3(BJ)": 107.1, "r²SCAN-D4": 74.8, "LC-ωPBE-D3(BJ)": 157.0, "ωB97M-V in C-PCM": 147.6}, {"member": "Si(GeH₃)₃–H", "ωB97M-V": 139.5, "PBE0-D3(BJ)": 116.8, "LC-ωPBE-D3(BJ)": 155.4, "ωB97M-V in C-PCM": 147.0}, {"member": "Ge(SiH₃)₃–H", "ωB97M-V": 127.3, "PBE0-D3(BJ)": 97.6, "r²SCAN-D4": 63.6, "LC-ωPBE-D3(BJ)": 145.3, "ωB97M-V in C-PCM": 137.4}, {"member": "Ge(GeH₃)₃–H", "ωB97M-V": 117.0, "PBE0-D3(BJ)": 86.9, "r²SCAN-D4": 58.6, "LC-ωPBE-D3(BJ)": 131.6, "ωB97M-V in C-PCM": 136.6}]}]}